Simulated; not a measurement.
{"property": "how strain changes a point defect's energies", "host": "wurtzite AlN", "formula": "AlN", "defect": "C on a site of N paired with an interstitial H", "symbol": "C_N–H_i", "method": "Plane-wave PAW DFT, in a supercell of 300 sites with one k-point at Γ, Gaussian smearing of 0.01 eV and no symmetry, at 0 K and without vibrations, dispersion or spin–orbit coupling. Each charge starts from its own lowest site, structure and spin, which a search of many sites, rebonded shapes and random moves had found in r²SCAN and HSE06, without strain and with an older build. HSE06 relaxed the atoms to 0.005 eV/Å without strain, and to 0.01 at each strain of the series. DD-r²SCAN and r²SCAN each moved the atoms again, without strain. Each method has its own lattice and elastic constants, and its cutoff's middle is 510 eV in HSE06, 570 eV in DD-r²SCAN and 570 eV in r²SCAN. DD-r²SCAN is a dielectric-dependent global hybrid on r²SCAN, whose 23.6% of exact exchange is the inverse of r²SCAN's optical permittivity. G₀W₀ gives only the slope of the host's gap, on r²SCAN's orbitals and lattice and among 6×6×2 k-points, and warned that its gap or screening isn't converged. Each relaxed cell was searched for lower electronic states, with an open shell's net spin held. A strained one starts from the unstrained structure and magnetic order, so another form may come lower under strain. Dipoles come from the stress less the perfect supercell's, averaged over the defect's own symmetry. Charged formation energies have Kumagai and Oba's correction, with r²SCAN's static permittivity and its slope in the strain. Their dipoles take the band edge's own slope, in place of the program's estimated offset.", "known_error": "Against measurements, and as a share of their mean size, HSE06 missed the volumes of 12 dopants in Si, Ge, GaAs and diamond by 20% on average, the pressure shifts of 16 levels in Si, Ge, GaAs and InP by 19%, and the traceless dipoles of 6 defects in Si and diamond by 26%, with every clear sign right. Most of those levels' shifts are largely the band's own. No other host was checked, and so no oxide or nitride.", "definitions": "Strain and stress are positive in tension. The conventional cell's a lies along x and its b in the plane of x and y, and tensors are listed as xx, yy, zz, yz, xz and xy. The elastic dipole is minus the formation energy's slope in the strain, with the atoms' chemical potentials fixed. The relaxation volume is that energy's slope in the pressure, where 1 Å³ is 6.24 meV/GPa. It's the crystal's change of volume at a fixed number of sites. An atom's listed neighbours are only its nearest, and may leave out bonds that are over about a tenth longer. A charged defect's values depend on where its electrons go, and have the Fermi level tied to the valence band's top unless they name the conduction band. Where a strain splits either edge, dipoles and slopes take its mean, while the series takes the highest valence state and the lowest conduction one. Under biaxial strain the crystal is a film on the named plane with a free face, and under uniaxial stress a bar along the named direction with free sides, both by linear elasticity. Slopes are for the printed orientation under each equivalent plane or direction. The series takes at each sign the one that lowers the energy most, as if the defect could turn. Each charge is oriented and turned by itself, so the difference of two charges' printed slopes needn't be a level's. The values hold only for the printed form and its copies under the host's symmetry. Any form on an unlike site or along an unlike bond (basal instead of along c, or the reverse) wasn't strained, though it can lie close in energy and have slopes of the other sign.", "notes": ["At the charge -2: In the search this pair lay above its separated parts at every Fermi level, so it isn't bound, and would last only while they can't move.", "By the search it can also take the charge +4, at which it wasn't strained."], "host_crystal": {"space_group": "P6_3mc", "a_b_c_Å": {"HSE06": [3.105, 3.105, 4.968], "DD-r²SCAN": [3.094, 3.094, 4.951], "r²SCAN": [3.107, 3.107, 4.979]}, "volume_per_atom_Å3": {"HSE06": 10.37, "DD-r²SCAN": 10.26, "r²SCAN": 10.41}, "bulk_modulus_GPa": {"HSE06": 212, "DD-r²SCAN": 220, "r²SCAN": 210}, "elastic_constants_in_HSE06_GPa": {"C11": 406, "C12": 140, "C13": 110, "C33": 381, "C44": 123, "C66": 133}, "band_gap_eV": {"HSE06": 5.62, "DD-r²SCAN": 6.79, "r²SCAN": 4.91}, "gap_under_pressure_meV_per_GPa": {"HSE06": 43.7, "DD-r²SCAN": 43.8, "r²SCAN": 42.1, "G₀W₀": 47.5}, "dipole_to_add_per_unit_charge_for_the_conduction_band_in_HSE06_eV": [12.2, 12.2, 4.4, 0.0, 0.0, 0.0]}, "states": [{"charge": 1, "net_spin_μB": 1, "structure_in_HSE06": {"point_group_within_0.04_Å": "m", "in_words": "One H lies between the sites, with 1 C at 1.10 Å. One C has 1 H at 1.10 Å, 3 Al at 2.00 to 2.03 Å and 1 Al at 2.21 Å, and lies on a site of N, which in the perfect crystal has 4 neighbours at a mean 1.89 Å. The largest moments, in μB, are 0.47 on C.", "nearest_atoms_Å": ["H 0.00 -0.53 -0.15", "C 0.00 0.53 0.15", "Al 1.74 -0.32 0.74", "Al -1.74 -0.32 0.74", "Al 0.00 2.45 0.71", "Al 0.00 0.63 -2.06"]}, "Bader_charges_and_volumes_in_HSE06": "H +0.02 e and 3.1 Å³; C -1.86 e and 16.4 Å³; the perfect host's Al +2.48 e and 3.7 Å³; the perfect host's N -2.48 e and 17.0 Å³", "elastic_dipole_eV": {"HSE06": [8.4, 3.1, 10.1, -0.6, 0.0, 0.0], "DD-r²SCAN": [8.8, 3.4, 10.6, -0.5, 0.0, 0.0], "r²SCAN": [8.3, 3.1, 10.0, -0.7, 0.0, 0.0]}, "relaxation_volume_Å3": {"HSE06": 5.6, "DD-r²SCAN": 5.7, "r²SCAN": 5.6}, "relaxation_volume_with_the_Fermi_level_at_the_conduction_band_Å3": {"HSE06": 12.6, "DD-r²SCAN": 12.7, "r²SCAN": 12.3}, "slopes_of_the_formation_energy": {"meV_per_%_of_biaxial_strain": {"(0 0 1)": {"HSE06": -56, "DD-r²SCAN": -62, "r²SCAN": -59}}, "meV_per_%_of_strain_under_uniaxial_stress": {"[1 0 0]": {"HSE06": -54, "DD-r²SCAN": -57, "r²SCAN": -55}, "[1 1 0], [0 1 0]": {"HSE06": -3, "DD-r²SCAN": -5, "r²SCAN": -4}}}}, {"charge": 0, "net_spin_μB": 0, "structure_in_HSE06": {"point_group_within_0.1_Å": "m", "in_words": "One C has 1 H at 1.09 Å and 4 Al at 1.95 to 1.99 Å, and lies on a site of N, which in the perfect crystal has 4 neighbours at a mean 1.89 Å. One H lies between the sites, with 1 C at 1.09 Å.", "nearest_atoms_Å": ["C 0.00 -0.51 0.18", "H 0.00 0.51 -0.18", "Al 0.00 -2.37 0.77", "Al 1.66 0.31 0.86", "Al -1.66 0.31 0.86", "Al 0.00 -0.64 -1.81"]}, "Bader_charges_and_volumes_in_HSE06": "C -2.38 e and 17.0 Å³; H -0.03 e and 3.1 Å³", "elastic_dipole_eV": {"HSE06": [8.2, 3.5, 7.2, 2.0, 0.0, 0.0], "DD-r²SCAN": [8.5, 3.8, 7.4, 2.0, 0.0, 0.0], "r²SCAN": [8.2, 3.6, 7.2, 1.9, 0.0, 0.0]}, "relaxation_volume_Å3": {"HSE06": 4.8, "DD-r²SCAN": 4.8, "r²SCAN": 4.9}, "slopes_of_the_formation_energy": {"meV_per_%_of_biaxial_strain": {"(0 0 1)": {"HSE06": -76, "DD-r²SCAN": -81, "r²SCAN": -78}}, "meV_per_%_of_strain_under_uniaxial_stress": {"[1 0 0]": {"HSE06": -57, "DD-r²SCAN": -59, "r²SCAN": -58}, "[1 1 0], [0 1 0]": {"HSE06": -12, "DD-r²SCAN": -14, "r²SCAN": -13}}}}, {"charge": -2, "net_spin_μB": 0, "structure_in_HSE06": {"point_group_within_0.1_Å": "m", "in_words": "One C has 4 Al at 1.89 to 1.95 Å, and lies on a site of N, which in the perfect crystal has 4 neighbours at a mean 1.89 Å. One H lies between the sites, with 3 Al at 1.75 to 1.77 Å.", "nearest_atoms_Å": ["H 1.53 0.89 0.57", "C -1.53 -0.89 -0.57", "Al 2.96 0.06 -0.01", "Al 1.53 2.53 -0.01", "Al 0.08 0.05 -0.01", "Al -1.57 -2.69 -0.04", "Al -3.12 -0.01 -0.04", "Al -1.57 -0.91 -2.48"]}, "Bader_charges_and_volumes_in_HSE06": "C -3.05 e and 20.1 Å³; H -0.85 e and 5.5 Å³", "elastic_dipole_eV": {"HSE06": [17.6, 17.4, 1.9, 0.0, 0.0, 0.2], "DD-r²SCAN": [18.1, 17.9, 2.3, 0.0, 0.0, 0.2], "r²SCAN": [17.2, 17.0, 1.7, 0.0, 0.0, 0.2]}, "relaxation_volume_Å3": {"HSE06": 8.8, "DD-r²SCAN": 8.8, "r²SCAN": 8.6}, "relaxation_volume_with_the_Fermi_level_at_the_conduction_band_Å3": {"HSE06": -5.2, "DD-r²SCAN": -5.3, "r²SCAN": -4.9}, "slopes_of_the_formation_energy": {"meV_per_%_of_biaxial_strain": {"(0 0 1)": {"HSE06": -339, "DD-r²SCAN": -347, "r²SCAN": -332}}, "meV_per_%_of_strain_under_uniaxial_stress": {"[1 0 0], [1 1 0]": {"HSE06": -122, "DD-r²SCAN": -125, "r²SCAN": -120}, "[0 1 0]": {"HSE06": -118, "DD-r²SCAN": -121, "r²SCAN": -116}}}}], "levels": [{"transition": "(+1/0)", "above_the_valence_band_eV": {"HSE06": 0.5, "DD-r²SCAN": 1.01, "r²SCAN": 0.09}, "growth_of_its_distance_from_the_valence_band_meV_per_GPa": {"HSE06": -5, "DD-r²SCAN": -5, "r²SCAN": -5}, "growth_of_its_distance_from_the_conduction_band_meV_per_GPa": {"HSE06": 48, "DD-r²SCAN": 49, "r²SCAN": 47}}, {"transition": "(0/-2)", "above_the_valence_band_eV": {"HSE06": 4.47, "DD-r²SCAN": 5.03, "r²SCAN": 3.88}, "growth_of_its_distance_from_the_valence_band_meV_per_GPa": {"HSE06": 12, "DD-r²SCAN": 12, "r²SCAN": 12}, "growth_of_its_distance_from_the_conduction_band_meV_per_GPa": {"HSE06": 31, "DD-r²SCAN": 31, "r²SCAN": 30}}], "agreement_of_the_methods": "Each of the defect's volumes and slopes has 3 methods. Of the 17 that aren't close to zero, they agree on every sign, and their range is a median 4% of the largest size. They agree on the order of the charges' volumes.", "series_in_HSE06": {"hydrostatic_pressure": {"volume_change_%": [-1.5, 0.0, 1.5], "pressure_GPa": [3.27, 0.0, -3.08], "band_gap_eV": [5.761, 5.623, 5.485], "charge_+1": {"change_in_formation_energy_meV": [111, 0, -110], "the_same_at_the_conduction_band_meV": [249, 0, -247], "mean_distance_from_H_to_its_1_nearest_C_Å": [1.099, 1.1, 1.101], "mean_distance_from_C_to_its_1_nearest_H_Å": [1.099, 1.1, 1.101]}, "charge_0": {"change_in_formation_energy_meV": [96, 0, -94], "mean_distance_from_C_to_its_1_nearest_H_Å": [1.091, 1.092, 1.093], "mean_distance_from_H_to_its_1_nearest_C_Å": [1.091, 1.092, 1.093]}, "charge_-2": {"change_in_formation_energy_meV": [172, 0, -173], "mean_distance_from_C_to_its_4_nearest_Al_Å": [1.9, 1.909, 1.917], "mean_distance_from_H_to_its_3_nearest_Al_Å": [1.75, 1.756, 1.762]}, "(+1/0)_above_the_valence_band_eV": [0.484, 0.499, 0.515], "(0/-2)_above_the_valence_band_eV": [4.508, 4.47, 4.431]}, "biaxial_strain_on_(0 0 1)": {"strain_%": [-2.0, -1.0, 0.0, 1.0, 2.0], "stress_GPa": [-10.51, -5.05, 0.0, 4.65, 8.92], "volume_change_per_unit_strain": 1.42, "band_gap_eV": [6.014, 5.84, 5.623, 5.405, 5.189], "rise_of_the_valence_top_beyond_its_mean_slope_meV": [28, -2, 0, -4, -15], "charge_+1": {"change_in_formation_energy_meV": [134, 53, 0, -60, -127], "the_same_at_the_conduction_band_meV": [525, 270, 0, -278, -561], "mean_distance_from_H_to_its_1_nearest_C_Å": [1.096, 1.098, 1.1, 1.101, 1.103], "mean_distance_from_C_to_its_1_nearest_H_Å": [1.096, 1.098, 1.1, 1.101, 1.103]}, "charge_0": {"change_in_formation_energy_meV": [151, 76, 0, -76, -153], "mean_distance_from_C_to_its_1_nearest_H_Å": [1.088, 1.09, 1.092, 1.094, 1.096], "mean_distance_from_H_to_its_1_nearest_C_Å": [1.088, 1.09, 1.092, 1.094, 1.096]}, "charge_-2": {"change_in_formation_energy_meV": [608, 341, 0, -337, -665], "mean_distance_from_C_to_its_4_nearest_Al_Å": [1.889, 1.899, 1.909, 1.919, 1.93], "mean_distance_from_H_to_its_3_nearest_Al_Å": [1.731, 1.744, 1.756, 1.768, 1.781]}, "(+1/0)_above_the_valence_band_eV": [0.516, 0.522, 0.499, 0.483, 0.474], "(0/-2)_above_the_valence_band_eV": [4.699, 4.603, 4.47, 4.34, 4.214]}, "uniaxial_stress_along_[1 0 0]_unless_another_is_named": {"strain_%": [-1.0, 0.0, 1.0], "stress_GPa": [-3.53, 0.0, 3.35], "volume_change_per_unit_strain": 0.51, "band_gap_eV": [5.698, 5.623, 5.544], "charge_+1": {"direction": ["[1 1 0]", null, "[1 0 0]"], "change_in_formation_energy_meV": [0, 0, -54], "the_same_at_the_conduction_band_meV": [76, 0, -133], "mean_distance_from_H_to_its_1_nearest_C_Å": [1.099, 1.1, 1.099], "mean_distance_from_C_to_its_1_nearest_H_Å": [1.099, 1.1, 1.099]}, "charge_0": {"direction": ["[1 1 0]", null, "[1 0 0]"], "change_in_formation_energy_meV": [11, 0, -57], "mean_distance_from_C_to_its_1_nearest_H_Å": [1.091, 1.092, 1.092], "mean_distance_from_H_to_its_1_nearest_C_Å": [1.091, 1.092, 1.092]}, "charge_-2": {"direction": ["[0 1 0]", null, "[1 0 0]"], "change_in_formation_energy_meV": [117, 0, -122], "mean_distance_from_C_to_its_4_nearest_Al_Å": [1.906, 1.909, 1.913], "mean_distance_from_H_to_its_3_nearest_Al_Å": [1.752, 1.756, 1.761]}, "(+1/0)_above_the_valence_band_eV": [0.51, 0.499, 0.496], "(0/-2)_above_the_valence_band_eV": [4.523, 4.47, 4.438]}}, "run_times": ["HSE06 relaxation and search for lower states of the perfect supercell, in the DFT code (300 atoms): 30 s on one H100.", "HSE06 relaxation and search for lower states, in the DFT code, 3 runs (301 atoms): 30 to 41 s each on one H200.", "HSE06 relaxations and searches for lower states under strain of the perfect supercell, in the DFT code, 5 runs (300 atoms): 50 to 97 s each on one H200.", "HSE06 relaxations and searches for lower states under strain, in the DFT code, 3 runs (301 atoms): 181 to 253 s each on one H200.", "DD-r²SCAN relaxation and search for lower states of the perfect supercell, in the DFT code (300 atoms): 43 s on one H200.", "DD-r²SCAN relaxation and search for lower states, in the DFT code, 3 runs (301 atoms): 49 to 55 s each on one H200.", "r²SCAN relaxation and search for lower states of the perfect supercell, in the DFT code (300 atoms): 66 s on 16 vCPUs (AMD EPYC).", "r²SCAN relaxation and search for lower states, in the DFT code, 3 runs (301 atoms): 96 to 165 s each on 16 vCPUs (AMD EPYC)."]}